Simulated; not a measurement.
{"capacitor": "A film of polar (Pca2₁) Hf₀.₅Zr₀.₅O₂ (001), 8 cation planes thick, at the polar bulk's lattice, between W(110) electrodes, polarised upwards, with one added H atom between cation planes 7 and 8", "model": "It's a periodic stack at 0 K, which starts as one domain with abrupt, coherent interfaces, though the search may move their outermost anions. One slab of the electrode joins the film's top to the next image's bottom, which shorts the capacitor. The cell's area is 79.2 Å², each plane has 6 of the film's cations, and the electrodes are strained onto it. The alloy is one ordered arrangement, with the same composition in every layer, so its gap can differ from a random alloy's. Unless a change is named, the film starts stoichiometric, with each face ending in half of a plane of O, one for each outermost cation. Polarisation is counted from the cubic fluorite's, with every O kept between its two planes of cations.", "method": "Plane-wave PAW DFT in VASP 6.6.1 at 520 eV, with 2 irreducible k-points, Gaussian smearing of 0.15 eV and no spin. For each face the learned potential PET-MAD proposed structures, from a basin-hopping search of the registry and the outermost atoms' places, at one orientation of the electrode. Where it found several low ones, they were ranked by three DFT steps each, in a film of 6 cation planes whose middle was held as in the bulk. The whole stack's atoms and its third cell vector were then relaxed in r²SCAN+rVV10, with PET-MAD proposing the steps. Every other method is a single point on that structure. In that relaxed stack PET-MAD tried 24 places for the atom. After three DFT steps its best starts had 0.00 eV and 0.02 eV over the one that was relaxed in r²SCAN+rVV10, as a neutral cell. The defect repeats every 79 Å² (1.3×10¹⁴ cm⁻²), with its nearest image 5.2 Å away. A defect can trade electrons with the electrodes, and a charged one is then a sheet of charge, which can cost more than a dilute one would. The H comes from H₂ at 0 K, with no zero-point energy or correction of the molecule's binding. Where atoms took each other's sites, the defect is given where it ended. The bands' shifts are those of the electrostatic potential at the cations. A barrier is the distance from the Fermi level to the film's band edge, extrapolated to its outermost cations along the straight line of the electrostatic potential at its middle's atoms, whose slope is the field. In a polar (001) fluorite that line is fitted with a tail from each face, which falls to 31% a plane, so its field is the one that the middle would have without the faces' distortions. r²SCAN+rVV10's edges are those of a crystal that repeats the film's middle, on a Γ-centred mesh and without spin–orbit coupling. A layer's offset is null where it lacks a fifth or more of the bulk's anions.", "known_errors": "These energies have no measured values to be checked against. Faces of nearly the same energy can have very different barriers, and the search can miss a lower one. Between HfO₂, Hf₀.₅Zr₀.₅O₂ and ZrO₂ on one electrode, beyond the usual shift between those films, 30% of the barriers differed by over 0.25 eV (14% of their mean), and the worst by 2.5 eV, which can reverse the change on switching. So such a difference may come from the face that was found, and not from the film or electrode.", "numerical_checks": "The relaxation took 5 DFT points, and left a largest force of 0.053 eV/Å. A single point with spin ended with no moment over 0.05 µB.", "the_film's_bulk": {"lattice": "stress-free", "atoms_in_its_cell": 12, "that_cell's_r²SCAN+rVV10_edges_A": [5.245, 5.035, 5.057], "angles_deg": [90.0, 90.0, 90.0], "gaps_eV": {"r²SCAN+rVV10": 4.59, "PBEsol": 4.03, "LDA": 3.97, "RPBE": 4.14, "TASK": 5.33, "HSE06": 5.75}, "the_polar_phase's_r²SCAN+rVV10_polarisation_across_the_film_uC_per_cm2": 54.7, "its_PBEsol_optical_permittivity": 5.22}, "the_electrodes": {"crystal": "bcc W", "face": "W(110)", "r²SCAN+rVV10_bulk_a_b_c_A": [3.153, 3.153, 3.153], "principal_strains_to_fit_the_film_percent": [2.1, 0.3], "atomic_planes": 5, "atoms_in_its_first_plane": {"W": 11}}, "energy_to_make_it_eV": {"r²SCAN+rVV10": 0.79, "PBEsol": 0.6, "LDA": 0.45, "RPBE": 0.97, "the_methods_agree_in_sign": "yes", "PBEsol_on_a_finer_k-mesh": 0.58}, "without_the_defect": {"outcome": "It stays polar, with 107% of the bulk's polarisation across its middle.", "r²SCAN+rVV10_barriers_at_the_bottom_and_top_eV": {"for_electrons": [1.56, 2.04], "for_holes": [3.06, 2.58]}, "r²SCAN+rVV10_upward_field_MV_per_cm": 2.7}, "r²SCAN+rVV10_surroundings": {"the_moved_or_added_atom": {"height_above_the_bottom_cation_plane_A": 15.61, "its_nearest_atoms_A": "O 0.98; O 1.77; O 2.22; Zr 2.39; O 2.42; Zr 2.52; O 2.52; Hf 2.61", "Bader_charge_e": 0.61}, "electrons_that_the_electrode's_own_atoms_gain_at_the_bottom_and_top_by_Bader": [0.05, 0.13], "cation_planes_from_the_bottom": {"height_A": [0.0, 2.5, 5.04, 7.56, 10.09, 12.6, 15.13, 17.67], "cations'_offset_above_their_layer's_anions_A": [null, 0.28, 0.29, 0.3, 0.3, 0.3, 0.32, null], "that_offset_in_the_bulk_A": [0.29, 0.29, 0.29, 0.29, 0.29, 0.29, 0.29, 0.29], "states_at_the_Fermi_level_per_eV_and_cation": [0.1, 0.0057, 0.00031, 2.5e-05, 5.3e-05, 0.00061, 0.0079, 0.2], "cations'_mean_Bader_charge_e": [2.44, 2.67, 2.67, 2.67, 2.67, 2.67, 2.66, 2.23], "that_offset_without_the_defect_A": [null, 0.29, 0.31, 0.31, 0.31, 0.32, 0.32, null], "the_defect's_shift_of_the_bands_against_the_Fermi_level_eV": [-0.03, -0.08, -0.12, -0.16, -0.21, -0.26, -0.31, -0.05]}}, "r²SCAN+rVV10_structure": {"formula": "O96Hf24Zr24W55H1", "cell_A": [[5.245, 0.0, 0.0], [0.005, 15.105, 0.0], [-0.374, 3.599, 31.762]], "only_these_atoms_are_printed": "those within 4.5 Å of the defect", "atoms_x_y_z_A": "Hf 0.15 2.61 12.57; Zr 2.79 15.03 12.58; O 1.97 11.76 13.19; O 1.92 1.67 13.23; O 4.56 0.89 13.25; O 1.20 4.01 13.86; O 3.85 3.57 13.86; O 3.85 13.63 13.86; O 1.22 14.07 13.87; Zr 2.36 2.70 15.07; Hf 5.05 14.97 15.08; Zr 2.42 12.65 15.12; H 2.34 0.24 15.61; O 3.14 0.79 15.62; O 0.64 11.74 15.65; O 0.59 1.60 15.73; O 1.26 3.90 16.39; O 1.33 14.14 16.41; O 4.00 13.63 16.42; O 3.88 3.54 16.44; Hf 0.19 12.69 17.62; Hf 0.07 2.60 17.65; Zr 2.85 14.72 17.86; O 2.15 12.11 17.91; O 4.10 1.11 18.12; O 1.47 1.21 18.50"}, "run_times": ["r²SCAN+rVV10 relaxation of the film's bulk crystal in VASP (12 atoms): 974 s on 32 vCPUs (AMD EPYC).", "r²SCAN+rVV10, PBEsol, LDA, RPBE, TASK band edges of the film's bulk crystal in VASP (12 atoms): 110 s on 32 vCPUs (AMD EPYC).", "HSE06 band edges of the film's bulk crystal in VASP (12 atoms): 2,856 s on 32 vCPUs (AMD EPYC).", "r²SCAN+rVV10 Berry phases and PBEsol optical permittivity of the film's bulk crystal in VASP (12 atoms): 1,084 s on 32 vCPUs (AMD EPYC).", "r²SCAN+rVV10 relaxation of an electrode's bulk crystal in VASP (2 atoms): 181 s on 16 vCPUs (AMD EPYC).", "r²SCAN+rVV10 relaxation and single points of a molecule in VASP (2 atoms): 117 s on 16 vCPUs (AMD EPYC).", "search for an interface's structure with the learned potential PET-MAD, 2 runs (127 atoms): 578 to 656 s each on 32 vCPUs (Intel Xeon).", "first relaxation of a capacitor with the learned potential PET-MAD, 8 runs (163 to 199 atoms): 20 to 67 s each on 8 vCPUs (AMD EPYC).", "r²SCAN+rVV10 relaxation of a capacitor in VASP, with steps from PET-MAD, 11 runs (163 to 200 atoms): 1,349 to 3,618 s each on 32 vCPUs (AMD EPYC, Intel Xeon).", "search for a defect's site with the learned potential PET-MAD (199 atoms): 114 s on 32 vCPUs (Intel Xeon).", "r²SCAN+rVV10 single point of a capacitor in VASP, with Bader charges by critic2, 2 runs (199 to 200 atoms): 1,431 to 2,313 s each on 32 vCPUs (AMD EPYC).", "PBEsol, LDA, RPBE single points of a capacitor in VASP, 2 runs (199 to 200 atoms): 1,216 to 1,621 s each on 32 vCPUs (AMD EPYC).", "PBEsol single point of a capacitor in VASP, 2 runs (199 to 200 atoms): 1,919 to 2,415 s each on 32 vCPUs (AMD EPYC).", "r²SCAN+rVV10 single point of a capacitor with spin in VASP, 2 runs (199 to 200 atoms): 2,469 to 5,923 s each on 32 vCPUs (AMD EPYC).", "tighter r²SCAN+rVV10 single point of a capacitor with spin in VASP (199 atoms): 4,264 s on 32 vCPUs (AMD EPYC).", "TASK single point of a capacitor in VASP (199 atoms): 2,053 s on 32 vCPUs (AMD EPYC).", "r²SCAN+rVV10 band edges and Berry phase of a crystal that repeats the film's middle in VASP (12 atoms): 81 s on 32 vCPUs (AMD EPYC)."]}